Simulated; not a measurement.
{"formula": "Rb3GdAs2S8", "space_group": "C2/c", "property": "magnetic ordering temperature, exchange couplings and magnons", "method": {"name": "r²SCAN+rVV10 fit to collinear orders' energies, with a classical Monte Carlo", "program": "The DFT code and UppASD 6.0.2", "known_error": "Our tests had too few crystals with such spins to give its error."}, "notes": ["These values belong to the calculated collinear order, which may well not be the real one, and another order would have others.", "The couplings are from the energies of collinear orders, with the relaxed crystal held. 12 runs were made, in cells of up to 56 atoms. The k-meshes have 8 to 16 points.", "The model leaves out anisotropy, which can hold a collinear order against a small gain.", "The Curie–Weiss temperature is much rougher than an ordering temperature, and can have the wrong sign where couplings compete.", "A coupling's neighbours are the number of such pairs that an atom of its first site has, on average.", "With the same couplings, quantum spins S would have mean-field and Curie–Weiss temperatures (S + 1)/S times as large as these classical ones.", "The model leaves out the spins' dipolar energy, which matters where they order at a few kelvin.", "The remaining notes are on the crystal's structure and ground state.", "The gap in r²SCAN+rVV10 is typically 20 to 30% too narrow, by our tests.", "r²SCAN+rVV10 can choose the wrong magnetic order, or give one to a crystal that really has none."], "caution": "Some of these results are doubtful; see the notes after them.", "structure": {"cell": {"a": 10.557, "b": 18.565, "c": 9.233, "beta": 117.99}, "sites": [["Rb", "4a", 0, 0, 0], ["Rb", "4e", 0, 0.2296, 0.25], ["Rb", "4e", 0, 0.4891, 0.25], ["Gd", "4e", 0, 0.7438, 0.25], ["As", "8f", 0.2171, 0.3774, 0.0975], ["S", "8f", 0.0123, 0.3539, 0.5269], ["S", "8f", 0.1831, 0.1762, 0.6644], ["S", "8f", 0.2005, 0.1717, 0.0558], ["S", "8f", 0.2511, 0.4906, 0.1246]], "relaxed_in": "r²SCAN+rVV10", "starting_structure": "a guess, made by putting other elements into another crystal's structure, and relaxing or resizing it with learned potentials"}, "values": {"curie_temperature_K": null, "mean_field_temperature_K": null, "curie_weiss_temperature_K": 1.5, "model_keeps_the_order": false, "magnon_bandwidth_meV": null, "mean_spins_with_what_they_induce_μB": {"Gd": 7.0}, "chief_couplings": [{"pair": "Gd–Gd", "distance_Å": 5.13, "neighbours": 2, "J_meV": 0.2}, {"pair": "Gd–Gd", "distance_Å": 8.49, "neighbours": 2, "J_meV": 0.0}, {"pair": "Gd–Gd", "distance_Å": 10.16, "neighbours": 2, "J_meV": 0.0}]}, "ground_state": {"method": "r²SCAN+rVV10", "program": "dft", "energy_above_hull_meV_per_atom": 0, "magnetic_order": "ferromagnetic", "kind_of_order_is_decided_in_this_method": false}, "notes_on_the_results": {"notes": ["They are fitted to E = −Σ J e·e over pairs of unit vectors, so a positive J favours parallel spins. There are 4 couplings, out to 10.2 Å, which take in those of longer bonds. Of the couplings, 1 is too small to tell from none, and taken as none. The fit misses the energies by 0.00 meV per spin, where those energies span 0.41 meV per spin.", "All of one atom's couplings add up to: Gd +0.39 meV.", "Cooled in UppASD, the model ends in a spiral or canted state, 0.01 meV per spin below this order. That gain is 4.2% of the cooled state's energy. In that state the Gd–Gd pairs at 8.49 Å that are parallel in this order have a mean cosine of −0.94, and the Gd–Gd pairs at 10.16 Å that are parallel in this order have a mean cosine of −0.16.", "In a classical Monte Carlo (UppASD) the cooled state orders at 0.21 K, against 1.6 K in mean field. Since that state isn't the collinear order that was calculated, neither of its temperatures is given as a value. Its couplings of over a twentieth of the strongest join the spins only into chains. The Monte Carlo's figure then rests on what little holds the order together, and on the shape of the sample that was simulated, so it isn't given as a value. Whether and where the real crystal orders would also depend on quantum fluctuations and on the anisotropy, which is left out.", "The remaining notes are on the crystal's structure and ground state.", "The magnetic order is undecided, since the lowest states are too close to rank with confidence."]}, "run_times": {"this_property": ["r²SCAN+rVV10 single point, 12 runs (spin-polarised): from 15 s (28 atoms, 16 k-points) to 98 s (56 atoms, 8 k-points) on 16 vCPUs, summing to 7.2 min.", "UppASD, classical Heisenberg Monte Carlo temperature scan with the model's ground state (2 spins and 6 couplings per cell, supercells of some thousands of spins): 27 s on 16 vCPUs (AMD EPYC).", "Together these used 2.0 vCPU-hours."]}}